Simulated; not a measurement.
{"formula": "Ca7H12At2", "space_group": "P-6", "property": "orbital make-up of the electronic states", "method": {"name": "r²SCAN, with Löwdin's projections of the states", "program": "our DFT code", "known_error": "In our tests on 61 crystals, our DFT code and VASP agreed within 0.05 eV on a centre and 1 point on a share nine times in ten, but another choice of orbitals often changes a share by 10 to 60% of itself, and typically moves a centre by 0.1 eV, or by 0.3 for an early metal's d and 0.7 for a metal's p."}, "notes": ["Our DFT code projects the states on free atoms' orbitals, made orthogonal by Löwdin's method, and our own script averages over energy, so counts and shares are approximate.", "A shell's centre is the mean energy of the middle 80% of its filled states, over all its element's atoms, and its marks are the means around their 10% and 90% points. Its count includes its share of the bonds, so a formally empty shell has one too.", "Energies are from the valence-band top, and states are counted down to −12 eV, or −17 for At 6p. A shell may have gaps between its marks, so its centre is a mean and needn't be a level. Weight in a distant band can pull a mark far out, and the centre too.", "The shares of the highest filled and the lowest empty state are means over any states that are degenerate with them. Those within 0.3 eV can differ, since a flatter band nearby can outweigh that state.", "The rest of the states lies in shells that aren't named, such as most elements' outer s, or in no orbital, as between the atoms. Most metals' empty p shells aren't projected on, so their neighbours' counts and shares take in part of that weight.", "The empty d shell of Ca is projected on for the shares, and not for the counts.", "The d shell of Ca is wide enough to take in part of the neighbours' states, so its weight in the filled states can be too high.", "These states are calculated without spin–orbit coupling, which would split At 6p.", "The remaining notes are on the crystal's structure and ground state.", "Nearly all the compounds of At from which the hull is built are copies of like elements' compounds, so a missing competing phase is likelier than usual.", "Spin–orbit coupling, left out unless a result names it, is strong in At. In our r²SCAN tests it raised four astatides' formation energies by 0.2 eV per At atom, lowered KAtF₄'s by as much, and narrowed the astatides' gaps by up to 0.9 eV.", "The gap in r²SCAN is typically 20 to 30% too narrow, by our tests.", "With spin–orbit coupling a gap in r²SCAN is usually too narrow, so it needn't be nearer the real one than the gap without."], "values": {"filled_shells": {"H 1s": {"electrons_per_atom": 1.7, "centre_eV": -1.8, "lower_mark_eV": -3.7, "upper_mark_eV": -0.7}, "At 6p": {"electrons_per_atom": 5.6, "centre_eV": -2.35, "lower_mark_eV": -4.1, "upper_mark_eV": -0.7}}, "shares_within_0.3_eV_of_the_valence_band_top_percent": {"H 1s": 49, "At 6p": 33, "Ca 3d": 16, "the rest": 2}, "shares_within_0.3_eV_of_the_conduction_band_bottom_percent": {"Ca 3d": 77, "H 1s": 2, "At 6p": 1, "the rest": 20}, "shares_of_the_highest_filled_state_percent": {"H 1s": 44, "At 6p": 42, "Ca 3d": 12, "the rest": 2}, "shares_of_the_lowest_empty_state_percent": {"Ca 3d": 72, "H 1s": 2, "the rest": 27}}, "structure": {"cell": {"a": 9.732, "c": 3.867}, "sites": [["Ca", "1a", 0, 0, 0], ["Ca", "3j", 0.3945, 0.077, 0], ["Ca", "3k", 0.0889, 0.7167, 0.5], ["H", "3j", 0.1214, 0.2661, 0], ["H", "3j", 0.4165, 0.3599, 0], ["H", "3k", 0.0482, 0.4334, 0.5], ["H", "3k", 0.2059, 0.1033, 0.5], ["At", "1c", "1/3", "2/3", 0], ["At", "1f", "2/3", "1/3", 0.5]], "relaxed_in": "r²SCAN", "starting_structure": "a guess, made by putting other elements into another crystal's structure, with its cell estimated from like compounds, by learned potentials and a fit to DFT's volumes"}, "ground_state": {"method": "r²SCAN", "program": "our DFT code", "energy_above_hull_meV_per_atom": 69, "magnetic_order": "none"}, "run_times": {"this_property": ["Our DFT code, r²SCAN single point with density of states, 2 runs (21 atoms, 63 k-points, 686-point k-mesh for the density of states): 40 s each on 16 vCPUs (Intel Xeon).", "Of these, the runs added for the analysis of the shells (methods run: r²SCAN) used 11 vCPU-minutes.", "Of these, the runs added for the analysis of the band edges (methods run: r²SCAN) used 11 vCPU-minutes.", "A calculation may also rest on runs that weren't added for it."]}}